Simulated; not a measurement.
{"series": "The ideal strength of zinc-blende crystals in shear on (1 1 1) along [1 1 -2]", "what_changes": "the crystal", "about": "These values are gathered from the members' own records, and the series may have further members that aren't given here. A pair of members is compared in the methods that have both. The methods disagree on it if two put it in opposite orders, each by more than any stated margin, and it's otherwise too close to tell if one is within that margin. Signs are counted likewise. A percentage is null where the mean size is within the margin. Agreement between methods doesn't show that they're right.", "quantities": [{"quantity": "the peak stress, in GPa", "methods_and_checks": ["The ideal strength is the first peak of the true stress against the engineering strain, along a path that keeps the cell's periodicity and the symmetry that the load leaves. It is an upper bound for a crystal with no defects, and real ones usually fail far below it. Each functional followed its own path in VASP 6.6.1 (a patched build), but any value of HSE06's is an estimate from a single point. On the cases calculated so far, the main method missed its check against published measurements, most of them taken from abstracts or at second hand: a crystal's lowest limit in shear differed from the stress at an indenter's first pop-in by 38% (1.9 GPa) at the median of 22 crystals, and was the higher in 12, and the order was right in 83% of the pairs whose measurements differ by over 30%."], "members": [{"member": "zinc-blende BeSe", "note": "The peak is far out, so a distortion that the path forbids may well set in much earlier.", "r2SCAN": 9.63, "PBEsol": 8.78, "RPBE": 8.83, "HSE06": 9.75}, {"member": "zinc-blende BeTe", "note": "The peak is far out, so a distortion that the path forbids may well set in much earlier.", "r2SCAN": 7.1, "PBEsol": 6.27, "RPBE": 6.57, "HSE06": 7.21}, {"member": "zinc-blende BN", "r2SCAN": 67.1, "PBEsol": 67.7, "RPBE": 64.5, "HSE06": 72.7}, {"member": "zinc-blende BP", "note": "The peak is far out, so a distortion that the path forbids may well set in much earlier.", "r2SCAN": 29.4, "PBEsol": 26.2, "RPBE": 26.4, "HSE06": 29.2}, {"member": "zinc-blende BAs", "note": "HSE06's estimate is rough, since on its coarser k-mesh the same estimate of r²SCAN's own stress is 6% off. The peak is far out, so a distortion that the path forbids may well set in much earlier.", "r2SCAN": 21.1, "PBEsol": 18.5, "RPBE": 18.3, "HSE06": 21.6}, {"member": "zinc-blende AlN", "r2SCAN": 13.2, "PBEsol": 10.5, "RPBE": 12.1, "HSE06": 12.4}, {"member": "zinc-blende AlP", "note": "The peak is far out, so a distortion that the path forbids may well set in much earlier.", "r2SCAN": 8.0, "PBEsol": 5.61, "RPBE": 6.73, "HSE06": 7.84}, {"member": "zinc-blende AlAs", "note": "The peak is far out, so a distortion that the path forbids may well set in much earlier.", "r2SCAN": 6.8, "PBEsol": 4.74, "RPBE": 5.59, "HSE06": 6.47}, {"member": "zinc-blende AlSb", "r2SCAN": 4.39, "PBEsol": 3.22, "RPBE": 3.8, "HSE06": 4.5}, {"member": "zinc-blende SiC", "note": "The peak is far out, so a distortion that the path forbids may well set in much earlier.", "r2SCAN": 33.1, "PBEsol": 26.3, "RPBE": 27.9, "HSE06": 31.3}, {"member": "zinc-blende CuI", "note": "The peak is far out, so a distortion that the path forbids may well set in much earlier.", "r2SCAN": 2.35, "PBEsol": 2.49, "RPBE": 2.0, "HSE06": 2.21}, {"member": "zinc-blende ZnS", "note": "The peak is far out, so a distortion that the path forbids may well set in much earlier.", "r2SCAN": 6.09, "PBEsol": 5.5, "RPBE": 5.7, "HSE06": 6.12}, {"member": "zinc-blende ZnSe", "note": "The peak is far out, so a distortion that the path forbids may well set in much earlier.", "r2SCAN": 5.17, "PBEsol": 4.39, "RPBE": 4.5, "HSE06": 5.18}, {"member": "zinc-blende ZnTe", "note": "HSE06's estimate is rough, since on its coarser k-mesh the same estimate of r²SCAN's own stress is 6% off. The peak is far out, so a distortion that the path forbids may well set in much earlier.", "r2SCAN": 4.17, "PBEsol": 3.17, "RPBE": 3.5, "HSE06": 4.16}, {"member": "zinc-blende GaN", "note": "The peak is far out, so a distortion that the path forbids may well set in much earlier.", "r2SCAN": 17.8, "PBEsol": 16.1, "RPBE": 16.3, "HSE06": 17.9}, {"member": "zinc-blende GaP", "note": "The peak is far out, so a distortion that the path forbids may well set in much earlier.", "r2SCAN": 8.34, "PBEsol": 6.62, "RPBE": 7.1, "HSE06": 9.18}, {"member": "zinc-blende GaAs", "note": "HSE06's estimate is rough, since on its coarser k-mesh the same estimate of r²SCAN's own stress is 10% off.", "r2SCAN": 6.37, "PBEsol": 5.03, "RPBE": 5.26, "HSE06": 7.05}, {"member": "zinc-blende GaSb", "note": "HSE06's estimate is rough, since on its coarser k-mesh the same estimate of r²SCAN's own stress is 16% off.", "r2SCAN": 4.08, "PBEsol": 3.19, "RPBE": 3.39, "HSE06": 4.42}, {"member": "zinc-blende CdS", "note": "The peak is far out, so a distortion that the path forbids may well set in much earlier.", "r2SCAN": 2.15, "PBEsol": 2.23, "RPBE": 2.92, "HSE06": 2.75}, {"member": "zinc-blende CdSe", "note": "The peak is far out, so a distortion that the path forbids may well set in much earlier.", "r2SCAN": 2.01, "PBEsol": 1.96, "RPBE": 2.56, "HSE06": 2.48}, {"member": "zinc-blende CdTe", "note": "HSE06's estimate is rough, since on its coarser k-mesh the same estimate of r²SCAN's own stress is 14% off. The peak is far out, so a distortion that the path forbids may well set in much earlier.", "r2SCAN": 2.08, "PBEsol": 1.83, "RPBE": 2.33, "HSE06": 2.4}, {"member": "zinc-blende InP", "r2SCAN": 4.73, "PBEsol": 3.98, "RPBE": 4.41, "HSE06": 5.23}, {"member": "zinc-blende InAs", "r2SCAN": 3.81, "PBEsol": 3.14, "RPBE": 3.4, "HSE06": 4.3}, {"member": "zinc-blende InSb", "r2SCAN": 2.77, "PBEsol": 2.28, "RPBE": 2.46, "HSE06": 3.18}], "agreement": {"margin": 0.2, "all methods": {"on_each_member's_sign": {"agree": 24, "disagree": 0}, "on_each_pair's_order": {"agree": 252, "disagree": 9, "too_close_to_tell": 15}}, "PBEsol against r2SCAN": {"on_each_member's_sign": {"agree": 24, "disagree": 0}, "on_each_pair's_order": {"agree": 258, "disagree": 5, "too_close_to_tell": 13}, "mean_difference": -1.33, "mean_absolute_difference_as_percent_of_the_mean_size": 12.4, "mean_absolute_difference_in_changes_between_members_as_percent_of_their_mean_size": 12.0}, "RPBE against r2SCAN": {"on_each_member's_sign": {"agree": 24, "disagree": 0}, "on_each_pair's_order": {"agree": 260, "disagree": 4, "too_close_to_tell": 12}, "mean_difference": -1.05, "mean_absolute_difference_as_percent_of_the_mean_size": 10.4, "mean_absolute_difference_in_changes_between_members_as_percent_of_their_mean_size": 10.4}, "HSE06 against r2SCAN": {"on_each_member's_sign": {"agree": 24, "disagree": 0}, "on_each_pair's_order": {"agree": 262, "disagree": 2, "too_close_to_tell": 12}, "mean_difference": 0.325, "mean_absolute_difference_as_percent_of_the_mean_size": 5.4, "mean_absolute_difference_in_changes_between_members_as_percent_of_their_mean_size": 7.8}}}, {"quantity": "the strain at the peak, in per cent", "methods_and_checks": ["The ideal strength is the first peak of the true stress against the engineering strain, along a path that keeps the cell's periodicity and the symmetry that the load leaves. It is an upper bound for a crystal with no defects, and real ones usually fail far below it. Each functional followed its own path in VASP 6.6.1 (a patched build), but any value of HSE06's is an estimate from a single point. On the cases calculated so far, the main method missed its check against published measurements, most of them taken from abstracts or at second hand: a crystal's lowest limit in shear differed from the stress at an indenter's first pop-in by 38% (1.9 GPa) at the median of 22 crystals, and was the higher in 12, and the order was right in 83% of the pairs whose measurements differ by over 30%."], "members": [{"member": "zinc-blende BeSe", "note": "The peak is far out, so a distortion that the path forbids may well set in much earlier.", "r2SCAN": 43.8, "PBEsol": 49.0, "RPBE": 43.8}, {"member": "zinc-blende BeTe", "note": "The peak is far out, so a distortion that the path forbids may well set in much earlier.", "r2SCAN": 45.5, "PBEsol": 52.5, "RPBE": 45.5}, {"member": "zinc-blende BN", "r2SCAN": 31.5, "PBEsol": 35.0, "RPBE": 34.1}, {"member": "zinc-blende BP", "note": "The peak is far out, so a distortion that the path forbids may well set in much earlier.", "r2SCAN": 42.0, "PBEsol": 49.0, "RPBE": 46.4}, {"member": "zinc-blende BAs", "note": "HSE06's estimate is rough, since on its coarser k-mesh the same estimate of r²SCAN's own stress is 6% off. The peak is far out, so a distortion that the path forbids may well set in much earlier.", "r2SCAN": 42.0, "PBEsol": 49.0, "RPBE": 42.0}, {"member": "zinc-blende AlN", "r2SCAN": 35.0, "PBEsol": 35.0, "RPBE": 36.8}, {"member": "zinc-blende AlP", "note": "The peak is far out, so a distortion that the path forbids may well set in much earlier.", "r2SCAN": 42.0, "PBEsol": 31.5, "RPBE": 35.0}, {"member": "zinc-blende AlAs", "note": "The peak is far out, so a distortion that the path forbids may well set in much earlier.", "r2SCAN": 42.0, "PBEsol": 31.5, "RPBE": 35.0}, {"member": "zinc-blende AlSb", "r2SCAN": 35.0, "PBEsol": 24.5, "RPBE": 31.5}, {"member": "zinc-blende SiC", "note": "The peak is far out, so a distortion that the path forbids may well set in much earlier.", "r2SCAN": 45.5, "PBEsol": 42.0, "RPBE": 45.5}, {"member": "zinc-blende CuI", "note": "The peak is far out, so a distortion that the path forbids may well set in much earlier.", "r2SCAN": 46.4, "PBEsol": 52.5, "RPBE": 36.8}, {"member": "zinc-blende ZnS", "note": "The peak is far out, so a distortion that the path forbids may well set in much earlier.", "r2SCAN": 52.5, "PBEsol": 50.9, "RPBE": 52.5}, {"member": "zinc-blende ZnSe", "note": "The peak is far out, so a distortion that the path forbids may well set in much earlier.", "r2SCAN": 56.0, "PBEsol": 49.0, "RPBE": 49.0}, {"member": "zinc-blende ZnTe", "note": "HSE06's estimate is rough, since on its coarser k-mesh the same estimate of r²SCAN's own stress is 6% off. The peak is far out, so a distortion that the path forbids may well set in much earlier.", "r2SCAN": 56.0, "PBEsol": 42.0, "RPBE": 50.7}, {"member": "zinc-blende GaN", "note": "The peak is far out, so a distortion that the path forbids may well set in much earlier.", "r2SCAN": 45.5, "PBEsol": 45.5, "RPBE": 49.0}, {"member": "zinc-blende GaP", "note": "The peak is far out, so a distortion that the path forbids may well set in much earlier.", "r2SCAN": 42.0, "PBEsol": 31.5, "RPBE": 35.0}, {"member": "zinc-blende GaAs", "note": "HSE06's estimate is rough, since on its coarser k-mesh the same estimate of r²SCAN's own stress is 10% off.", "r2SCAN": 35.0, "PBEsol": 28.0, "RPBE": 31.5}, {"member": "zinc-blende GaSb", "note": "HSE06's estimate is rough, since on its coarser k-mesh the same estimate of r²SCAN's own stress is 16% off.", "r2SCAN": 28.0, "PBEsol": 24.5, "RPBE": 28.0}, {"member": "zinc-blende CdS", "note": "The peak is far out, so a distortion that the path forbids may well set in much earlier.", "r2SCAN": 43.5, "PBEsol": 42.0, "RPBE": 49.0}, {"member": "zinc-blende CdSe", "note": "The peak is far out, so a distortion that the path forbids may well set in much earlier.", "r2SCAN": 45.5, "PBEsol": 43.8, "RPBE": 52.5}, {"member": "zinc-blende CdTe", "note": "HSE06's estimate is rough, since on its coarser k-mesh the same estimate of r²SCAN's own stress is 14% off. The peak is far out, so a distortion that the path forbids may well set in much earlier.", "r2SCAN": 49.0, "PBEsol": 43.9, "RPBE": 56.0}, {"member": "zinc-blende InP", "r2SCAN": 38.5, "PBEsol": 31.5, "RPBE": 38.5}, {"member": "zinc-blende InAs", "r2SCAN": 35.0, "PBEsol": 31.5, "RPBE": 35.0}, {"member": "zinc-blende InSb", "r2SCAN": 31.5, "PBEsol": 24.5, "RPBE": 31.5}], "agreement": {"margin": 2.0, "all methods": {"on_each_member's_sign": {"agree": 24, "disagree": 0}, "on_each_pair's_order": {"agree": 152, "disagree": 54, "too_close_to_tell": 70}}, "PBEsol against r2SCAN": {"on_each_member's_sign": {"agree": 24, "disagree": 0}, "on_each_pair's_order": {"agree": 170, "disagree": 31, "too_close_to_tell": 75}, "mean_difference": -2.86, "mean_absolute_difference_as_percent_of_the_mean_size": 13.9, "mean_absolute_difference_in_changes_between_members_as_percent_of_their_mean_size": 87.9}, "RPBE against r2SCAN": {"on_each_member's_sign": {"agree": 24, "disagree": 0}, "on_each_pair's_order": {"agree": 187, "disagree": 14, "too_close_to_tell": 75}, "mean_difference": -0.754, "mean_absolute_difference_as_percent_of_the_mean_size": 8.1, "mean_absolute_difference_in_changes_between_members_as_percent_of_their_mean_size": 62.8}}}]}